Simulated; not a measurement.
{"formula": "SrCm2F8", "space_group": "C2/m", "property": "effective masses", "method": {"name": "r²SCAN without spin–orbit coupling or phonons, as the bare bands' conductivity masses, averaged over each edge's carriers at 300 K", "program": "The DFT code and BoltzTraP2 26.3.1"}, "notes": ["A carrier's mass is the harmonic mean over directions.", "The distance to the next band is the least at one k-point, among the states within 0.1 eV of the edge.", "The moments are held in their order, which a real crystal may have lost at 300 K. Another order, even of nearly the same energy, can halve or double a heavy mass.", "Values are capped at 50 mₑ. A heavier mass is only rough, and the interpolation's noise can make it far too light.", "In reality an actinide's 5f bands are much changed by spin–orbit coupling and by correlation, which are left out, so the figures for any edge that is made of them are only a rough guide.", "The remaining notes are on the crystal's structure and ground state.", "Nearly all the compounds of Cm from which the hull is built are copies of like elements' compounds, so a missing competing phase is likelier than usual.", "The gap of a halide in r²SCAN is typically 25 to 35% too narrow, by our tests.", "With spin–orbit coupling a gap in r²SCAN is usually too narrow, so it needn't be nearer the real one than the gap without.", "r²SCAN can choose the wrong magnetic order, or give one to a crystal that really has none."], "caution": "Some of these results are doubtful; see the notes after them.", "structure": {"cell": {"a": 7.114, "b": 10.563, "c": 4.315, "beta": 103.12}, "sites": [["Sr", "2a", 0, 0, 0], ["Cm", "4h", 0, 0.3217, 0.5], ["F", "4g", 0, 0.2385, 0], ["F", "4i", 0.3693, 0, 0.1926], ["F", "8j", 0.188, 0.1327, 0.5724]], "relaxed_in": "r²SCAN", "starting_structure": "a guess, made by putting other elements into another crystal's structure, with its cell estimated from like compounds, by learned potentials and a fit to DFT's volumes"}, "values": {"electron_mass_mₑ": "over 50", "electron_masses_by_direction_mₑ": {"at 2° from c": "over 50", "at 2° from the normal to the bc plane": "over 50", "along b": "over 50"}, "electron_density_of_states_mass_mₑ": "over 50", "distance_to_the_next_conduction_band_of_its_spin_eV": 0.0, "hole_mass_mₑ": 28, "hole_masses_by_direction_mₑ": {"at 2° from a": 11, "along b": "over 50", "at 2° from the normal to the ab plane": "over 50"}, "hole_density_of_states_mass_mₑ": 21, "effective_density_of_valence_states_at_300_K_per_cm3": 2.4e+21, "distance_to_the_next_valence_band_of_its_spin_eV": 0.0}, "ground_state": {"method": "r²SCAN", "program": "dft", "energy_above_hull_meV_per_atom": 47, "magnetic_order": "antiferromagnetic"}, "notes_on_the_results": {"notes": ["Electrons: 240 mₑ at 2° from c, 430 at 2° from the normal to the bc plane and 620 along b, with a harmonic mean of 370. Their density-of-states mass, with all bands and valleys, is 62 mₑ. At the edge's own wavevector, the next band of its spin lies 0.02 eV higher. Among the states within 0.1 eV of the edge, that vertical distance falls to zero.", "Holes: 11.2 mₑ at 2° from a, 64 along b and 370 at 2° from the normal to the ab plane, with a harmonic mean of 27.9. Their density-of-states mass, with all bands and valleys, is 20.8 mₑ. At the edge's own wavevector, the next band of its spin lies 0.01 eV lower. Among the states within 0.1 eV of the edge, that vertical distance falls to zero.", "HSE06 puts a band edge in another valley, so the masses may differ from these.", "The magnetic cell is twice as large as the crystal's primitive cell. That folds the bands, so the next band can be the same one, brought from another wavevector.", "The interpolation failed our checks on a uniform k-mesh of 160 points, so these masses are from one of 486, with any finer points near the band edges.", "A check of the slopes at some points suggests that the interpolation makes the electrons about 8% too heavy."], "on_the_method": {"known_error": "We have no test on magnets or on bands as narrow as its electrons' and holes', whose masses depend strongly on the functional, and whose real carriers often hop as small polarons."}}, "run_times": {"this_property": ["r²SCAN single point with band energies, 12 runs (22 atoms, 144 k-points, spin-polarised): from 66 s (bands at 53 k-points) to 2.3 min (bands at 160 k-points) on 16 vCPUs (Intel Xeon), summing to 20 min.", "BoltzTraP2, band interpolation and Boltzmann transport, 2 runs (22 atoms, 56 bands): 18 s (257 irreducible k-points) and 20 s (128 irreducible k-points) on 4 vCPUs (AMD EPYC).", "Together these used 5.5 vCPU-hours."]}}